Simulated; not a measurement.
{"formula": "IrAs3O9", "space_group": "P-1", "property": "Bader charges", "method": {"name": "r²SCAN, with Bader's analysis of the density", "program": "our DFT code", "known_error": "In our tests on over 100 crystals, our DFT code's and VASP's mean charges of an element differed by 0.01 e in the median, and by about 0.3 e at most, in perchlorates, where our DFT code's match a calculation with all the electrons."}, "notes": ["Sites are numbered by element in the order of the structure's list, and are given only where an element's atoms differ by 0.05 e or more.", "A Bader charge is not an oxidation state: in a salt it's usually smaller, and in an alloy it also counts how the atoms share the space.", "Our own script averages the atoms' charges, and gives any maximum of the density on a bond between two like atoms of a non-metal or metalloid to those atoms.", "The values leave out spin–orbit coupling.", "The remaining notes are on the crystal's structure and ground state.", "In our tests on compounds of Rh, Ir, Pd, Pt or Au with oxygen or a halogen, the gap in r²SCAN was typically 30 to 50% narrower than HSE06's, which may itself be too wide.", "With spin–orbit coupling a gap in r²SCAN is usually too narrow, so it needn't be nearer the real one than the gap without."], "values": {"mean_charges_e": {"Ir": 1.61, "As": 2.8, "O": -1.11}, "charges_of_unlike_sites_e": {"O1": -1.06, "O2": -1.08, "O3": -1.08, "O4": -1.07, "O5": -1.09, "O6": -1.08, "O7": -1.17, "O8": -1.18, "O9": -1.18}, "mean_basin_volumes_Å3": {"Ir": 13.4, "As": 8.1, "O": 15.9}}, "structure": {"cell": {"a": 5.227, "b": 7.507, "c": 10.478, "alpha": 96.95, "beta": 93.08, "gamma": 92.76}, "sites": [["Ir", "1a", 0, 0, 0], ["Ir", "1g", 0, 0.5, 0.5], ["As", "2i", 0.2212, 0.3113, 0.2286], ["As", "2i", 0.4679, 0.036, 0.8201], ["As", "2i", 0.4982, 0.3387, 0.6356], ["O", "2i", 0.0715, 0.2596, 0.0845], ["O", "2i", 0.079, 0.2932, 0.3651], ["O", "2i", 0.1594, 0.069, 0.8384], ["O", "2i", 0.1834, 0.3643, 0.6313], ["O", "2i", 0.3262, 0.8846, 0.057], ["O", "2i", 0.3374, 0.6485, 0.4953], ["O", "2i", 0.3541, 0.5286, 0.2276], ["O", "2i", 0.4522, 0.8733, 0.3198], ["O", "2i", 0.4988, 0.1891, 0.2342]], "relaxed_in": "r²SCAN", "starting_structure": "a guess, made by putting other elements into another crystal's structure, and relaxing or resizing it with learned potentials"}, "ground_state": {"method": "r²SCAN", "program": "our DFT code", "energy_above_hull_meV_per_atom": 77, "magnetic_order": "none"}, "notes_on_the_results": {"notes": ["The basins leave out 11% of the cell, where the density is under 0.001 electrons per bohr³."]}, "run_times": {"this_property": ["Our DFT code, r²SCAN single point with Bader charges (26 atoms, 105 k-points): 25 s on 16 vCPUs (AMD EPYC)."]}}